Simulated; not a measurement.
{"material": "P6₃/mmc AlTi₄N₃(0001) on I4/mmm Sr₄P₂O(001)", "family": "metals on semiconductors and insulators", "design": {"substrate": "Sr4P2O", "film": "AlTi4N3", "fit": 1}, "method": "One abrupt interface between two stoichiometric slabs in vacuum, at 0 K, with the film strained to the substrate. Indices are on the axes of each space group's standard setting. Each crystal was relaxed beforehand in r²SCAN+rVV10 in VASP. The learned potential PET-MAD ranked its faces and endings, and with D3 chose the arrangement, and but for magnetic metals and some other magnets set the film's thinning and inner displacements and each slab's far face, which DFT holds as they are. r²SCAN+rVV10 in our DFT code (PAW, 480 eV, dipole correction) relaxed up to 6 Å on each side of the interface, and the same atoms of each slab alone, for up to three pairs of endings. The values are those of the pair with the highest work of separation less the cost of its two cuts, which is the potential's less what the bare slabs gain in DFT. Band edges are those of the unstrained bulk crystals in HSE06, plus any spin–orbit shift from r²SCAN in VASP, lined up by the atoms' potentials in each slab's middle, and followed to the interface along any field there.", "check_against_measurements": {"summary": "The barriers were compared with published measurements on 249 pairs, whatever face was measured and with a pair's two barriers related by its measured gap, and were 0.45 eV off for electrons and 0.53 for holes (root mean square), with the largest misses on wide gaps. Their differences between two substrates under one metal beat predicting none, though for electrons only narrowly without the gaps of over 5 eV, but those between two metals on one substrate didn't: they were 0.44 eV off against 0.38, though 70% of those measured at 0.2 eV or more had the right sign. The works were compared with those of 62 pairs, mostly from liquid drops on ceramics or glass and then raised by 28% (the median by which the solid metals' calculated surface energies exceed their liquids' measured surface tensions), and were 0.76 J/m² too high on average, most of all on nitrides, SiC and diamond, and their differences were worse than predicting none (1.04 against 0.54 J/m²). The dipole is unchecked. Where two metals' barriers were calculated to differ by 0.65 eV or more, the measured difference was typically a third of that, so a ranking of metals is the calculation's, and may not hold in real contacts. The 25 electron barriers that were calculated at 0.6 eV or less, with 1.5 eV or more for holes, were 0.5 eV too low on average. About a fifth of the library was added after this comparison: most of its magnets, ordered alloys and semimetals, every crystal of over 24 atoms, and those with Pr, Nd or a noble gas. Eleven electron barriers with those metals, seven of them Cr's, were then 0.77 eV off, or 0.43 without Cr on BN, which was 2.2 eV too low. Three more were stopped unfinished.", "properties": {"electron barrier": {"bar": "missed, with an error in a change of substrate of 0.63 eV, against a bar of 0.40 and 1.31 for predicting no change", "least_change_taken_as_resolved": "0.65 eV"}, "hole barrier": {"bar": "missed, with an error in a change of substrate of 0.80 eV, against a bar of 0.40 and 1.71 for predicting no change", "least_change_taken_as_resolved": "0.8 eV"}}, "failed": {"a barrier's change between two metals on one substrate": "an error of 0.44 eV, against a bar of 0.40 and 0.38 for predicting no change", "work of separation": "an error in a change of 1.04 J/m², against a bar of 0.45 and 0.54 for predicting no change"}}, "known_limit": "Against measurements of liquid metals on crystals with a gap, this method's works of separation did worse than predicting no change. They are those of ideal, clean faces, and can be many times the measured ones, above all on diamond, SiC and nitrides. Our DFT code often warns that a k-mesh, which is shifted off Γ, lacks the crystal's symmetry. For 107 bulk crystals with that warning, the HSE06 gaps were within 0.1 eV of VASP's. Its effect on the slabs is untested.", "warnings": ["Nothing tests how far the two crystals would react in time, or whether this interface could be grown. Other faces, endings or oxygen contents can give very different values."], "caution": "Some of these results are doubtful; see the notes after them.", "substrate": {"formula": "Sr4P2O", "space_group": "I4/mmm", "lattice_lengths_A": [4.796, 4.796, 15.947], "face": "(001)", "cells_in_the_ending": 1, "outer_planes_before_relaxing": "Sr, P at 0.6 Å, Sr₂O at 2.8 Å", "on_the_relaxed_bare_face": "each element's outermost atom lies at a depth of 0.0 Å for Sr, 0.6 Å for P and 2.6 Å for O", "hse06_gap_eV": 1.91, "r2scan_rvv10_gap_without_spin_orbit_coupling_eV": 1.52, "spin_orbit_coupling_included": true, "bare_ionisation_energy_eV": 3.77, "bare_electron_affinity_eV": 1.86}, "film": {"formula": "AlTi4N3", "space_group": "P6_3/mmc", "lattice_lengths_A": [2.978, 2.978, 23.392], "face": "(0001)", "cells_in_the_ending": 1, "outer_planes_before_relaxing": "Ti, N at 1.2 Å, Ti at 2.4 Å", "on_the_relaxed_bare_face": "each element's outermost atom lies at a depth of 0.0 Å for Ti, 1.1 Å for N and 9.4 Å for Al", "note": "The lattice lengths are the unstrained crystal's, and the bare levels the strained film's.", "bare_work_function_eV": 4.9}, "fit": "15 cells of AlTi₄N₃(0001) on 5 of Sr₄P₂O(001), with [25-70] along [2-10], in 115.0 Å² and 225 atoms; the film is strained by +1.8% and −2.0% in the plane and +0.2% along its normal", "values": {"electron_barrier_eV": -0.13, "hole_barrier_eV": 2.03, "work_of_separation_J_per_m2": 1.33, "shortest_distance_across_A": 2.53, "interface_dipole_eV": 3.16}, "standard_errors": {"electron_barrier_eV": 0.2, "hole_barrier_eV": 0.2, "interface_dipole_eV": 0.2}, "definitions": {"electron_barrier_eV": "The substrate's conduction edge less the Fermi level.", "hole_barrier_eV": "The Fermi level less the substrate's valence edge.", "work_of_separation_J_per_m2": "The energy to part the interface into two relaxed slabs, with the film still strained.", "shortest_distance_across_A": "The shortest distance between an atom of the substrate and one of the film.", "interface_dipole_eV": "How far joining raises the film's levels against the substrate's, from where a common vacuum level puts them.", "standard_errors": "Rough allowances for tied endings, a field in a slab, charge in r²SCAN's bands or a semimetal's gap on the k-mesh. They aren't statistical, and leave out the method's own error."}, "search": ["the learned potential PET-MAD, with D3's dispersion, relaxed 32 placings of 2 pairs of endings, and has a work of separation of 1.55 J/m² for this one", "Sr₄P₂O ends, before relaxing and in one cell of its face, in Sr, P at 0.6 Å, Sr₂O at 2.8 Å", "AlTi₄N₃ ends, before relaxing and in one cell of its face, in Ti, N at 1.2 Å, Ti at 2.4 Å"], "other_endings": ["in the same DFT with AlTi₄N₃ ending in Al, Ti at 2.2 Å, which ranks 0.63 J/m² behind: electron barrier 0.53 eV, hole barrier 1.38 eV, dipole +1.67 eV and work of separation 0.73 J/m², with a bare work function of 4.06 eV for AlTi₄N₃ and Al–P nearest across (its joined cell's furthest atom, of Al, moved 1.57 Å; less sure, for a rearranged joined cell and the start of a reaction or of mixing)"], "bonding": "shortest distance across 2.53 Å (Ti–P, the film's atom first); contacts within 1.17 times their covalent radii and 0.7 Å of both atoms' shortest: Ti–P 7.8 per nm² at 2.53–2.78 Å, Ti–Sr 4.3 per nm² at 2.88–2.94 Å", "structure": {"cell_A": [[4.796, 9.592, 0.0], [-9.592, 4.796, 0.0], [0.0, 0.0, 48.0]], "symbols": "Sr P Sr Sr O P Sr Sr P Sr Sr O P Sr Sr P Sr Sr O P Sr Sr P Sr Sr O P Sr Sr P Sr Sr O P Sr Sr P Sr Sr O P Sr Sr P Sr Sr O P Sr Sr P Sr Sr O P Sr Sr P Sr Sr O P Sr Sr P Sr Sr O P Sr Sr P Sr Sr O P Sr Sr P Sr Sr O P Sr Sr P Sr Sr O P Sr Sr P Sr Sr O P Sr Sr P Sr Sr O P Sr Al Ti N Ti N Ti N Ti Al Ti N Ti N Ti N Ti Al Ti N Ti N Ti N Ti Al Ti N Ti N Ti N Ti Al Ti N Ti N Ti N Ti Al Ti N Ti N Ti N Ti Al Ti N Ti N Ti N Ti Al Ti N Ti N Ti N Ti Al Ti N Ti N Ti N Ti Al Ti N Ti N Ti N Ti Al Ti N Ti N Ti N Ti Al Ti N Ti N Ti N Ti Al Ti N Ti N Ti N Ti Al Ti N Ti N Ti N Ti Al Ti N Ti N Ti N Ti", "substrate_atoms": 105, "positions_from_the_learned_potential_A": [[-4.79, 4.81, 7.35], [-2.4, 7.19, 7.91], [-2.4, 4.8, 10.05], [-4.8, 7.19, 10.06], [-4.8, 4.79, 9.94], [-2.4, 7.19, 12.27], [-4.8, 4.8, 12.9], [-2.4, 7.19, 15.29], [-0.0, 9.59, 15.93], [-4.8, 7.19, 18.08], [-2.4, 4.8, 18.08], [-2.4, 7.19, 18.08], [-4.8, 4.8, 20.24], [-2.4, 7.19, 20.88], [-4.8, 4.8, 23.27], [-2.4, 7.19, 23.9], [-2.39, 4.71, 25.98], [-4.83, 7.14, 26.24], [-4.8, 4.75, 26.07], [-2.39, 7.62, 29.14], [0.22, 9.57, 28.5], [-4.79, 9.6, 7.35], [-2.4, 11.98, 7.91], [-2.4, 9.59, 10.05], [-4.8, 11.99, 10.06], [-4.8, 9.59, 9.94], [-2.4, 11.99, 12.27], [-4.8, 9.59, 12.9], [-2.4, 11.99, 15.29], [-4.8, 4.8, 15.93], [-4.8, 11.99, 18.08], [-2.4, 9.59, 18.08], [-2.4, 11.99, 18.08], [-4.8, 9.59, 20.24], [-2.4, 11.99, 20.88], [-4.8, 9.59, 23.27], [-2.4, 11.99, 23.9], [-2.43, 9.56, 26.16], [-4.8, 12.01, 26.0], [-4.82, 9.55, 26.06], [-2.83, 12.01, 28.97], [-4.76, 4.18, 28.66], [0.0, 0.01, 7.35], [-7.2, 7.19, 7.91], [-7.2, 4.8, 10.05], [-0.0, 2.4, 10.06], [4.8, 9.59, 9.94], [-7.19, 7.19, 12.27], [-9.59, 4.8, 12.9], [-7.19, 7.19, 15.29], [-4.8, 9.59, 15.93], [0.0, 2.4, 18.08], [-7.19, 4.8, 18.08], [-7.19, 7.19, 18.08], [-9.59, 4.8, 20.24], [-7.19, 7.19, 20.88], [-9.59, 4.8, 23.27], [-7.19, 7.19, 23.9], [-7.2, 4.76, 26.21], [0.05, 2.41, 26.16], [-9.57, 4.8, 25.98], [-7.01, 6.31, 29.1], [-5.11, 9.8, 28.6], [0.0, 4.81, 7.35], [2.39, 7.19, 7.91], [2.4, 4.8, 10.05], [-0.0, 7.19, 10.06], [-0.0, 4.79, 9.94], [2.4, 7.19, 12.27], [0.0, 4.8, 12.9], [2.4, 7.19, 15.29], [4.8, 9.59, 15.93], [0.0, 7.19, 18.08], [-7.19, 9.59, 18.08], [2.4, 7.19, 18.08], [0.0, 4.8, 20.24], [2.4, 7.19, 20.88], [0.0, 4.8, 23.27], [2.4, 7.19, 23.9], [2.38, 4.89, 25.84], [0.05, 7.22, 25.85], [-0.01, 4.82, 25.99], [2.33, 7.27, 28.06], [4.48, 9.52, 28.65], [0.0, 9.6, 7.35], [-2.4, 2.39, 7.91], [2.4, 9.59, 10.05], [-0.0, 11.99, 10.06], [-0.0, 9.59, 9.94], [-2.4, 2.4, 12.27], [0.0, 9.59, 12.9], [-2.4, 2.4, 15.29], [-0.0, 4.8, 15.93], [-4.8, 2.4, 18.08], [2.4, 9.59, 18.08], [-2.4, 2.4, 18.08], [0.0, 9.59, 20.24], [-2.4, 2.4, 20.88], [0.0, 9.59, 23.27], [-2.4, 2.4, 23.9], [2.42, 9.63, 25.93], [-4.74, 2.37, 25.79], [-0.04, 9.6, 25.93], [-2.35, 2.34, 28.17], [-0.06, 5.28, 28.66], [-5.7, 4.87, 40.65], [-5.4, 6.57, 38.43], [-4.13, 5.39, 37.28], [-5.74, 4.86, 36.08], [-5.43, 6.56, 34.84], [-4.16, 5.43, 33.59], [-5.78, 4.86, 32.39], [-5.49, 6.55, 31.17], [-2.82, 4.23, 40.65], [-2.53, 5.93, 38.43], [-1.26, 4.75, 37.28], [-2.87, 4.22, 36.08], [-2.55, 5.93, 34.84], [-1.32, 4.73, 33.6], [-2.87, 4.2, 32.41], [-2.58, 5.91, 31.17], [0.06, 3.59, 40.65], [0.35, 5.29, 38.43], [1.62, 4.12, 37.28], [0.01, 3.58, 36.08], [0.33, 5.28, 34.83], [1.6, 4.07, 33.63], [-0.03, 3.55, 32.41], [0.31, 5.24, 31.44], [-2.82, 12.23, 40.65], [-7.32, 4.33, 38.43], [-6.05, 3.16, 37.28], [-2.87, 12.21, 36.08], [-7.35, 4.33, 34.84], [-6.11, 3.14, 33.6], [-2.88, 12.21, 32.35], [-7.38, 4.32, 31.07], [0.06, 11.59, 40.65], [-4.45, 3.69, 38.43], [-3.18, 2.52, 37.28], [0.01, 11.57, 36.08], [-4.47, 3.69, 34.84], [-3.17, 2.49, 33.6], [-0.01, 11.56, 32.42], [-4.49, 3.69, 31.46], [-1.86, 1.36, 40.65], [-1.57, 3.05, 38.43], [-0.3, 1.88, 37.28], [-1.91, 1.34, 36.08], [-1.59, 3.04, 34.85], [-0.33, 1.9, 33.58], [-1.93, 1.34, 32.4], [-1.62, 3.02, 31.07], [-8.58, 5.51, 40.65], [-8.28, 7.21, 38.43], [-7.01, 6.03, 37.28], [-8.62, 5.5, 36.08], [-8.3, 7.19, 34.84], [-7.04, 6.02, 33.54], [-8.63, 5.49, 32.38], [-8.34, 7.19, 31.13], [-4.74, 9.99, 40.65], [-4.45, 11.68, 38.43], [-3.18, 10.51, 37.28], [-4.78, 9.97, 36.08], [-4.46, 11.67, 34.84], [-3.2, 10.49, 33.55], [-4.82, 9.97, 32.43], [-4.46, 11.69, 31.21], [-1.86, 9.35, 40.65], [-1.57, 11.05, 38.43], [-0.3, 9.87, 37.28], [-1.91, 9.33, 36.08], [-1.6, 11.03, 34.84], [-0.36, 9.87, 33.57], [-1.93, 9.34, 32.33], [-1.61, 11.09, 31.13], [1.02, 8.71, 40.65], [1.31, 10.41, 38.43], [2.58, 9.23, 37.28], [0.97, 8.69, 36.08], [1.28, 10.39, 34.84], [2.53, 9.2, 33.61], [0.96, 8.69, 32.37], [1.27, 10.38, 31.3], [3.89, 8.07, 40.65], [4.19, 9.77, 38.43], [-4.13, 13.39, 37.28], [3.85, 8.06, 36.08], [4.16, 9.75, 34.83], [-4.12, 13.36, 33.59], [3.82, 8.03, 32.4], [4.13, 9.72, 31.44], [-3.78, 7.11, 40.65], [-3.49, 8.81, 38.43], [-2.22, 7.63, 37.28], [-3.83, 7.1, 36.08], [-3.51, 8.8, 34.83], [-2.24, 7.62, 33.57], [-3.84, 7.08, 32.35], [-3.53, 8.75, 31.23], [-0.9, 6.47, 40.65], [-0.61, 8.17, 38.43], [0.66, 6.99, 37.28], [-0.95, 6.46, 36.08], [-0.64, 8.16, 34.83], [0.65, 7.02, 33.57], [-0.98, 6.44, 32.41], [-0.67, 8.12, 31.24], [1.97, 5.83, 40.65], [2.27, 7.53, 38.43], [-6.05, 11.15, 37.28], [1.93, 5.82, 36.08], [2.24, 7.52, 34.85], [-6.08, 11.18, 33.59], [1.92, 5.82, 32.43], [2.23, 7.48, 30.98], [-6.66, 7.75, 40.65], [-6.36, 9.45, 38.43], [-5.09, 8.27, 37.28], [-6.7, 7.74, 36.08], [-6.38, 9.43, 34.84], [-5.11, 8.24, 33.58], [-6.74, 7.72, 32.36], [-6.41, 9.44, 31.37]], "relaxed_positions_A": [[-4.79, 4.81, 7.35], [-2.4, 7.19, 7.91], [-2.4, 4.8, 10.05], [-4.8, 7.19, 10.06], [-4.8, 4.79, 9.94], [-2.4, 7.19, 12.27], [-4.8, 4.8, 12.9], [-2.4, 7.19, 15.29], [0.0, 9.59, 15.93], [-4.8, 7.19, 18.08], [-2.4, 4.8, 18.08], [-2.4, 7.19, 18.08], [-4.8, 4.8, 20.24], [-2.4, 7.19, 20.88], [-4.8, 4.8, 23.27], [-2.4, 7.19, 23.9], [-2.4, 4.63, 25.9], [-4.6, 7.22, 26.05], [-4.8, 4.79, 26.12], [-2.47, 7.28, 29.5], [0.82, 9.67, 28.85], [-4.79, 9.6, 7.35], [-2.4, 11.98, 7.91], [-2.4, 9.59, 10.05], [-4.8, 11.99, 10.06], [-4.8, 9.59, 9.94], [-2.4, 11.99, 12.27], [-4.8, 9.59, 12.9], [-2.4, 11.99, 15.29], [-4.8, 4.8, 15.93], [-4.8, 11.99, 18.08], [-2.4, 9.59, 18.08], [-2.4, 11.99, 18.08], [-4.8, 9.59, 20.24], [-2.4, 11.99, 20.88], [-4.8, 9.59, 23.27], [-2.4, 11.99, 23.9], [-2.44, 9.63, 27.67], [-4.66, 11.91, 26.22], [-4.77, 9.51, 26.57], [-2.77, 12.05, 29.38], [-4.56, 4.28, 28.85], [0.0, 0.01, 7.35], [-7.2, 7.19, 7.91], [-7.2, 4.8, 10.05], [-0.0, 2.4, 10.06], [4.8, 9.59, 9.94], [-7.19, 7.19, 12.27], [-9.59, 4.8, 12.9], [-7.19, 7.19, 15.29], [-4.8, 9.59, 15.93], [0.0, 2.4, 18.08], [-7.19, 4.8, 18.08], [-7.19, 7.19, 18.08], [-9.59, 4.8, 20.24], [-7.19, 7.19, 20.88], [-9.59, 4.8, 23.27], [-7.19, 7.19, 23.9], [-7.16, 4.93, 26.4], [0.02, 2.41, 26.04], [-9.54, 4.77, 26.06], [-7.01, 6.17, 29.48], [-5.89, 9.31, 28.86], [0.0, 4.81, 7.35], [2.39, 7.19, 7.91], [2.4, 4.8, 10.05], [-0.0, 7.19, 10.06], [-0.0, 4.79, 9.94], [2.4, 7.19, 12.27], [0.0, 4.8, 12.9], [2.4, 7.19, 15.29], [4.8, 9.59, 15.93], [0.0, 7.19, 18.08], [-7.19, 9.59, 18.08], [2.4, 7.19, 18.08], [0.0, 4.8, 20.24], [2.4, 7.19, 20.88], [0.0, 4.8, 23.27], [2.4, 7.19, 23.9], [2.38, 4.97, 25.87], [-0.11, 7.3, 26.04], [-0.01, 4.85, 25.89], [2.32, 7.17, 27.98], [4.52, 9.56, 28.84], [0.0, 9.6, 7.35], [-2.4, 2.39, 7.91], [2.4, 9.59, 10.05], [-0.0, 11.99, 10.06], [-0.0, 9.59, 9.94], [-2.4, 2.4, 12.27], [0.0, 9.59, 12.9], [-2.4, 2.4, 15.29], [0.0, 4.8, 15.93], [-4.8, 2.4, 18.08], [2.4, 9.59, 18.08], [-2.4, 2.4, 18.08], [0.0, 9.59, 20.24], [-2.4, 2.4, 20.88], [0.0, 9.59, 23.27], [-2.4, 2.4, 23.9], [2.43, 9.55, 25.97], [-4.86, 2.32, 25.91], [-0.14, 9.63, 26.49], [-2.26, 2.44, 27.93], [-0.23, 5.06, 28.79], [-5.73, 4.73, 40.97], [-5.43, 6.42, 38.75], [-4.16, 5.25, 37.6], [-5.77, 4.71, 36.4], [-5.46, 6.42, 35.15], [-4.18, 5.27, 33.9], [-5.81, 4.72, 32.68], [-5.5, 6.39, 31.5], [-2.85, 4.09, 40.97], [-2.55, 5.78, 38.75], [-1.28, 4.61, 37.6], [-2.89, 4.07, 36.4], [-2.58, 5.78, 35.16], [-1.32, 4.61, 33.9], [-2.9, 4.05, 32.71], [-2.6, 5.74, 31.53], [0.03, 3.45, 40.97], [0.32, 5.14, 38.75], [1.59, 3.97, 37.6], [-0.02, 3.43, 36.4], [0.3, 5.14, 35.17], [1.58, 3.94, 33.93], [-0.05, 3.41, 32.7], [0.31, 5.1, 31.67], [-2.85, 12.08, 40.97], [-7.35, 4.18, 38.75], [-6.08, 3.01, 37.6], [-2.89, 12.06, 36.4], [-7.38, 4.18, 35.15], [-6.12, 3.0, 33.9], [-2.91, 12.06, 32.64], [-7.4, 4.21, 31.42], [0.03, 11.44, 40.97], [-4.47, 3.54, 38.75], [-3.2, 2.37, 37.6], [-0.02, 11.43, 36.4], [-4.51, 3.55, 35.16], [-3.21, 2.36, 33.93], [-0.05, 11.42, 32.73], [-4.51, 3.53, 31.69], [-1.89, 1.21, 40.97], [-1.59, 2.9, 38.75], [-0.32, 1.73, 37.6], [-1.93, 1.19, 36.4], [-1.62, 2.9, 35.17], [-0.34, 1.74, 33.9], [-1.96, 1.21, 32.74], [-1.64, 2.88, 31.5], [-8.6, 5.36, 40.97], [-8.31, 7.06, 38.75], [-7.04, 5.89, 37.6], [-8.65, 5.35, 36.4], [-8.33, 7.05, 35.16], [-7.06, 5.88, 33.88], [-8.66, 5.35, 32.68], [-8.36, 7.03, 31.48], [-4.77, 9.84, 40.97], [-4.47, 11.54, 38.75], [-3.2, 10.36, 37.6], [-4.81, 9.83, 36.4], [-4.48, 11.53, 35.15], [-3.21, 10.35, 33.85], [-4.81, 9.84, 32.68], [-4.49, 11.57, 31.45], [-1.89, 9.2, 40.97], [-1.59, 10.9, 38.75], [-0.32, 9.72, 37.6], [-1.93, 9.19, 36.4], [-1.63, 10.89, 35.15], [-0.38, 9.71, 33.89], [-1.96, 9.19, 32.59], [-1.61, 10.96, 31.44], [0.99, 8.56, 40.97], [1.28, 10.26, 38.75], [2.55, 9.08, 37.6], [0.94, 8.55, 36.4], [1.25, 10.25, 35.17], [2.53, 9.06, 33.92], [0.92, 8.52, 32.69], [1.22, 10.25, 31.69], [3.87, 7.92, 40.97], [4.16, 9.62, 38.75], [-4.16, 13.24, 37.6], [3.82, 7.91, 36.4], [4.14, 9.61, 35.16], [-4.17, 13.22, 33.88], [3.8, 7.88, 32.67], [4.08, 9.61, 31.7], [-3.81, 6.96, 40.97], [-3.51, 8.66, 38.75], [-2.24, 7.49, 37.6], [-3.85, 6.95, 36.4], [-3.53, 8.66, 35.14], [-2.27, 7.48, 33.87], [-3.86, 6.95, 32.64], [-3.58, 8.62, 31.49], [-0.93, 6.32, 40.97], [-0.64, 8.02, 38.75], [0.64, 6.85, 37.6], [-0.97, 6.31, 36.4], [-0.67, 8.01, 35.15], [0.61, 6.85, 33.89], [-1.0, 6.31, 32.68], [-0.7, 7.98, 31.51], [1.95, 5.68, 40.97], [2.24, 7.38, 38.75], [-6.08, 11.0, 37.6], [1.9, 5.67, 36.4], [2.22, 7.36, 35.16], [-6.09, 11.02, 33.89], [1.89, 5.69, 32.72], [2.19, 7.36, 31.46], [-6.68, 7.6, 40.97], [-6.39, 9.3, 38.75], [-5.12, 8.12, 37.6], [-6.73, 7.59, 36.4], [-6.41, 9.29, 35.16], [-5.12, 8.1, 33.9], [-6.75, 7.55, 32.67], [-6.43, 9.28, 31.69]], "largest_force_eV_per_A": 0.037}, "notes_on_the_results": {"warnings": ["The Fermi level has reached r²SCAN's own conduction band, whose carriers hold it back, so the barriers are less sure. The edges are read just behind the relaxed atoms.", "A negative barrier's size isn't reliable, since the edges were corrected after the charge had settled, and the k-mesh misses the band's extremum. It means that there is little or no barrier, and that the other is about the gap.", "The joined cell has rearranged, moving an atom of P in Sr₄P₂O by 1.6 Å, and another search could end elsewhere.", "The crystals have begun to react or mix, and the values include that. These atoms have lost at least half of their shortest bonds to their own crystal, and are bonded to the other: 1 P of Sr₄P₂O (from Sr to Ti)."]}, "run_times": ["structure search with the learned potential PET-MAD and D3 (225 atoms): 289 s on 16 vCPUs (Intel Xeon).", "r²SCAN+rVV10 potentials and edges of a bulk crystal in our DFT code (7 atoms): 6 s on 16 vCPUs (AMD EPYC).", "HSE06 band edges of a bulk crystal in our DFT code (7 atoms): 9 s on 16 vCPUs (AMD EPYC).", "r²SCAN+rVV10 relaxation of a slab in our DFT code, 6 runs (105 to 225 atoms): 47 to 2,885 s each on 16 vCPUs (AMD EPYC, Intel Xeon).", "r²SCAN+rVV10 single point of a slab in our DFT code, 2 runs (225 atoms): 320 to 598 s each on 60 vCPUs (AMD EPYC, Intel Xeon).", "r²SCAN+rVV10 single point of a slab in our DFT code, 3 runs (105 to 120 atoms): 50 to 204 s each on 16 vCPUs (AMD EPYC)."]}